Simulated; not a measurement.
{"formula": "NiV2Te5", "space_group": "Cmcm", "property": "orbital make-up of the electronic states", "method": {"name": "r²SCAN+rVV10, with Löwdin's projections of the states", "program": "our DFT code", "known_error": "In our tests on 61 crystals, our DFT code and VASP agreed within 0.05 eV on a centre and 1 point on a share nine times in ten, but another choice of orbitals often changes a share by 10 to 60% of itself, and typically moves a centre by 0.1 eV, or by 0.3 for an early metal's d and 0.7 for a metal's p."}, "notes": ["Our DFT code projects the states on free atoms' orbitals, made orthogonal by Löwdin's method, and our own script averages over energy, so counts and shares are approximate.", "A shell's centre is the mean energy of the middle 80% of its filled states, over all its element's atoms, and its marks are the means around their 10% and 90% points. Its count includes its share of the bonds, so a formally empty shell has one too.", "Energies are from the Fermi level, and states are counted down to −12 eV, or −17 for V 3d, Te 5s and Te 5p. A shell may have gaps between its marks, so its centre is a mean and needn't be a level. Weight in a distant band can pull a mark far out, and the centre too.", "Densities of states are of both spins, and are converged to about 5%, except beside narrow peaks and in dips. Those at the Fermi level are averaged over about 0.1 eV, so beside a steep edge they take in its tail.", "The rest of the states lies in shells that aren't named, such as most elements' outer s, or in no orbital, as between the atoms. Most metals' empty p shells aren't projected on, so their neighbours' counts and shares take in part of that weight.", "These states are calculated without spin–orbit coupling, which would split Te 5p.", "The remaining notes are on the crystal's structure and ground state.", "r²SCAN+rVV10 can give a metal moments that are too large, or that the real one lacks, and can choose the wrong order."], "values": {"filled_shells": {"Ni 3d": {"electrons_per_atom": 8.9, "centre_eV": -2.17, "lower_mark_eV": -3.8, "upper_mark_eV": -0.8}, "V 3d": {"electrons_per_atom": 3.9, "centre_eV": -1.78, "lower_mark_eV": -4.5, "upper_mark_eV": -0.4}, "Te 5s": {"electrons_per_atom": 1.9, "centre_eV": -11.33, "lower_mark_eV": -12.4, "upper_mark_eV": -7.7}, "Te 5p": {"electrons_per_atom": 4.3, "centre_eV": -2.97, "lower_mark_eV": -5.0, "upper_mark_eV": -0.8}}, "states_at_the_fermi_level_per_eV_per_atom": 0.68, "mean_states_per_eV_per_atom_in_ranges_from_the_fermi_level": {"−1.5 to 0 eV": 0.94, "−0.3 to 0 eV": 0.41, "0 to 0.3 eV": 0.61, "0 to 1.5 eV": 0.55}, "shares_at_the_fermi_level_percent": {"V 3d": 49, "Te 5p": 32, "Ni 3d": 16, "Te 5s": 1, "the rest": 2}, "states_at_the_fermi_level_per_eV_per_atom_of_its_element": {"Ni 3d": 0.86, "V 3d": 1.32, "Te 5s": 0.006, "Te 5p": 0.35}}, "structure": {"cell": {"a": 3.562, "b": 13.835, "c": 16.454}, "sites": [["Ni", "4c", 0, 0.2089, 0.25], ["V", "8f", 0, 0.2758, 0.6124], ["Te", "4c", 0, 0.8322, 0.25], ["Te", "8f", 0, 0.0847, 0.143], ["Te", "8f", 0, 0.3514, 0.0434]], "relaxed_in": "r²SCAN+rVV10", "starting_structure": "a guess, made by putting other elements into a known structure and scaling its cell"}, "ground_state": {"method": "r²SCAN+rVV10", "program": "our DFT code", "energy_above_hull_meV_per_atom": 93, "magnetic_order": "antiferromagnetic"}, "notes_on_the_results": {"notes": ["Within 1.5 eV of the Fermi level the density of states, per eV and atom and averaged over about 0.1 eV, is highest (1.33) at the lower end of that range. Within 1.5 eV of the Fermi level it is lowest (0.23) at +0.30 eV."]}, "run_times": {"this_property": ["Our DFT code, r²SCAN+rVV10 single point with density of states (16 atoms, 300 k-points, 1,444-point k-mesh for the density of states, spin-polarised): 9.5 min on 16 vCPUs (Intel Xeon)."]}}